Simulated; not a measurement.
{"formula": "Mg2GaO2(BO3)", "space_group": "Pbam", "property": "effective masses", "method": {"name": "r²SCAN without spin–orbit coupling or phonons, as the bare bands' conductivity masses, averaged over each edge's carriers at 300 K", "program": "The DFT code and BoltzTraP2 26.3.1", "known_error": "We have no test on bands as narrow as its holes', whose masses depend strongly on the functional, and whose real carriers often hop as small polarons, while in our tests the electrons' masses of 12 semiconductors were 8% off HSE06's."}, "notes": ["A carrier's mass is the harmonic mean over directions.", "The distance to the next band is the least at one k-point, among the states within 0.1 eV of the edge.", "Coordinates of k are in the reciprocal axes of the conventional cell.", "The remaining notes are on the crystal's structure and ground state.", "The gap in r²SCAN is typically 20 to 30% too narrow, by our tests."], "values": {"electron_mass_mₑ": 0.41, "electron_masses_by_direction_mₑ": {"along c": 0.34, "along b": 0.44, "along a": 0.47}, "electron_density_of_states_mass_mₑ": 0.4, "effective_density_of_conduction_states_at_300_K_per_cm3": 6.4e+18, "conduction_bottom_at": "Γ", "distance_to_the_next_conduction_band_eV": 1.0, "hole_mass_mₑ": 3.8, "hole_masses_by_direction_mₑ": {"along a": 2.8, "along c": 3.0, "along b": 9.3}, "hole_density_of_states_mass_mₑ": 6.5, "effective_density_of_valence_states_at_300_K_per_cm3": 4.1e+20, "valence_top_at": "zone-boundary point k = (0, 0, 0.5)", "distance_to_the_next_valence_band_eV": 0.0}, "structure": {"cell": {"a": 9.226, "b": 12.252, "c": 2.969}, "sites": [["Mg", "2a", 0, 0, 0], ["Mg", "2d", 0, 0.5, 0.5], ["Mg", "4g", 0.0012, 0.2812, 0], ["Ga", "4h", 0.2392, 0.1159, 0.5], ["B", "4h", 0.2278, 0.8601, 0.5], ["O", "4g", 0.1104, 0.1431, 0], ["O", "4g", 0.1199, 0.577, 0], ["O", "4h", 0.1238, 0.358, 0.5], ["O", "4h", 0.1502, 0.9568, 0.5], ["O", "4h", 0.1515, 0.7622, 0.5]], "relaxed_in": "r²SCAN", "starting_structure": "a guess, made by putting other elements into another crystal's structure, and relaxing or resizing it with learned potentials"}, "ground_state": {"method": "r²SCAN", "program": "dft", "energy_above_hull_meV_per_atom": 0, "magnetic_order": "none"}, "notes_on_the_results": {"notes": ["The valence band comes within 0.02 eV of its top at Γ too."]}, "run_times": {"this_property": ["r²SCAN single point with band energies, 6 runs (36 atoms, 28 k-points): from 12 s (bands at 40 k-points) to 96 s (bands at 320 k-points) on 16 vCPUs, summing to 4.0 min.", "BoltzTraP2, band interpolation and Boltzmann transport (36 atoms, 11 bands, 521 irreducible k-points): 18 s on 4 vCPUs (AMD EPYC).", "Together these used 64 vCPU-minutes."]}}